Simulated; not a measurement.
{"property": "how strain changes a point defect's energies", "host": "zinc-blende GaP", "formula": "GaP", "defect": "Cr on a site of Ga", "symbol": "Cr_Ga", "method": "Plane-wave PAW DFT, in a supercell of 256 sites with one k-point away from Γ, Gaussian smearing of 0.01 eV and no symmetry, at 0 K and without vibrations, dispersion or spin–orbit coupling. Each charge starts from its own lowest site, structure and spin, which a search of many sites, rebonded shapes and random moves had found in r²SCAN and HSE06, without strain. HSE06 relaxed the atoms to 0.005 eV/Å without strain, and to 0.01 at each strain of the series. DD-r²SCAN and r²SCAN each moved the atoms again, without strain. Each method has its own lattice and elastic constants, and its cutoff's middle is 390 eV in HSE06, 570 eV in DD-r²SCAN and 570 eV in r²SCAN. DD-r²SCAN is a dielectric-dependent global hybrid on r²SCAN, whose 10.7% of exact exchange is the inverse of r²SCAN's optical permittivity. G₀W₀ gives only the slope of the host's gap, on r²SCAN's orbitals and lattice and among 6×6×6 k-points. Each relaxed cell was searched for lower electronic states, with an open shell's net spin held. A strained one starts from the unstrained structure and magnetic order, so another form may come lower under strain. Dipoles come from the stress less the perfect supercell's, averaged over the defect's own symmetry. Charged formation energies have Kumagai and Oba's correction, with r²SCAN's static permittivity and its slope in the strain. Their dipoles take the band edge's own slope, in place of the program's estimated offset.", "known_error": "Against measurements, and as a share of their mean size, HSE06 missed the volumes of 12 dopants in Si, Ge, GaAs and diamond by 20% on average, the pressure shifts of 16 levels in Si, Ge, GaAs and InP by 19%, and the traceless dipoles of 6 defects in Si and diamond by 26%, with every clear sign right. Most of those levels' shifts are largely the band's own. No other host was checked, and so no oxide or nitride.", "definitions": "Strain and stress are positive in tension. The conventional cell's a lies along x and its b in the plane of x and y, and tensors are listed as xx, yy, zz, yz, xz and xy. The elastic dipole is minus the formation energy's slope in the strain, with the atoms' chemical potentials fixed. The relaxation volume is that energy's slope in the pressure, where 1 Å³ is 6.24 meV/GPa. It's the crystal's change of volume at a fixed number of sites. An atom's listed neighbours are only its nearest, and may leave out bonds that are over about a tenth longer. A charged defect's values depend on where its electrons go, and have the Fermi level tied to the valence band's top unless they name the conduction band. Where a strain splits either edge, dipoles and slopes take its mean, while the series takes the highest valence state and the lowest conduction one. Under biaxial strain the crystal is a film on the named plane with a free face, and under uniaxial stress a bar along the named direction with free sides, both by linear elasticity. Slopes are for the printed orientation under each equivalent plane or direction. The series takes at each sign the one that lowers the energy most, as if the defect could turn. Each charge is oriented and turned by itself, so the difference of two charges' printed slopes needn't be a level's.", "notes": ["By the search it can also take the charge -2, at which it wasn't strained."], "host_crystal": {"space_group": "F-43m", "a_b_c_Å": {"HSE06": [5.465, 5.465, 5.465], "DD-r²SCAN": [5.444, 5.444, 5.444], "r²SCAN": [5.452, 5.452, 5.452]}, "volume_per_atom_Å3": {"HSE06": 20.4, "DD-r²SCAN": 20.17, "r²SCAN": 20.26}, "bulk_modulus_GPa": {"HSE06": 88, "DD-r²SCAN": 91, "r²SCAN": 88}, "elastic_constants_in_HSE06_GPa": {"C11": 142, "C12": 61, "C44": 72}, "band_gap_eV": {"HSE06": 2.27, "DD-r²SCAN": 2.35, "r²SCAN": 1.85}, "gap_under_pressure_meV_per_GPa": {"HSE06": -20.1, "DD-r²SCAN": -18.0, "r²SCAN": -19.1, "G₀W₀": -13.3}, "dipole_to_add_per_unit_charge_for_the_conduction_band_in_HSE06_eV": [-1.8, -1.8, -1.8, 0.0, 0.0, 0.0]}, "states": [{"charge": 1, "net_spin_μB": 2, "structure_in_HSE06": {"point_group_within_0.04_Å": "-43m", "in_words": "One Cr has 4 P at 2.33 Å, and lies on a site of Ga, which in the perfect crystal has 4 neighbours at a mean 2.37 Å. The largest moments, in μB, are 2.80 on Cr, -0.12 on P, -0.12 on P and -0.12 on P.", "nearest_atoms_Å": ["Cr 0.00 0.00 0.00", "P -1.35 -1.35 -1.35", "P 1.35 1.35 -1.35", "P 1.35 -1.35 1.35", "P -1.35 1.35 1.35"]}, "Bader_charges_and_volumes_in_HSE06": "Cr +1.11 e and 13.1 Å³; the perfect host's Ga +0.97 e and 14.6 Å³; the perfect host's P -0.97 e and 26.2 Å³", "elastic_dipole_eV": {"HSE06": [0.2, 0.2, 0.2, 0.0, 0.0, 0.0], "DD-r²SCAN": [0.1, 0.1, 0.1, 0.0, 0.0, 0.0], "r²SCAN": [-0.2, -0.2, -0.2, 0.0, 0.0, 0.0]}, "relaxation_volume_Å3": {"HSE06": 0.3, "DD-r²SCAN": 0.2, "r²SCAN": -0.4}, "relaxation_volume_with_the_Fermi_level_at_the_conduction_band_Å3": {"HSE06": -2.9, "DD-r²SCAN": -2.6, "r²SCAN": -3.5}, "slopes_of_the_formation_energy": {"meV_per_%_of_biaxial_strain": {"(0 0 1), (0 1 0), (1 0 0)": {"HSE06": -2, "DD-r²SCAN": -2, "r²SCAN": 2}}, "meV_per_%_of_strain_under_uniaxial_stress": {"[1 1 0], [1 -1 0], [1 0 -1], [0 1 1], [0 1 -1], [1 0 1]": {"HSE06": -1, "DD-r²SCAN": -1, "r²SCAN": 1}}}}, {"charge": 0, "net_spin_μB": 3, "structure_in_HSE06": {"point_group_within_0.04_Å": "mm2", "in_words": "One Cr has 4 P at 2.37 to 2.38 Å, and lies on a site of Ga, which in the perfect crystal has 4 neighbours at a mean 2.37 Å. The largest moments, in μB, are 3.10 on Cr.", "nearest_atoms_Å": ["Cr 0.00 0.00 0.00", "P -1.44 -1.44 -1.20", "P 1.44 1.44 -1.21", "P 1.33 -1.33 1.45", "P -1.33 1.33 1.45"]}, "Bader_charges_and_volumes_in_HSE06": "Cr +1.13 e and 13.4 Å³", "elastic_dipole_eV": {"HSE06": [1.3, 1.3, -1.7, 0.0, 0.0, 3.4], "DD-r²SCAN": [1.4, 1.4, -1.7, 0.0, 0.0, 3.5], "r²SCAN": [1.0, 1.0, -2.0, 0.0, 0.0, 3.4]}, "relaxation_volume_Å3": {"HSE06": 0.6, "DD-r²SCAN": 0.7, "r²SCAN": 0.0}, "slopes_of_the_formation_energy": {"meV_per_%_of_biaxial_strain": {"(0 0 1)": {"HSE06": -42, "DD-r²SCAN": -43, "r²SCAN": -36}, "(0 1 0), (1 0 0)": {"HSE06": 15, "DD-r²SCAN": 14, "r²SCAN": 18}}, "meV_per_%_of_strain_under_uniaxial_stress": {"[1 1 0]": {"HSE06": -56, "DD-r²SCAN": -57, "r²SCAN": -53}, "[1 -1 0]": {"HSE06": 15, "DD-r²SCAN": 15, "r²SCAN": 17}, "[1 0 -1], [0 1 1], [0 1 -1], [1 0 1]": {"HSE06": 7, "DD-r²SCAN": 7, "r²SCAN": 9}}}}, {"charge": -1, "net_spin_μB": 4, "structure_in_HSE06": {"point_group_within_0.04_Å": "-42m", "in_words": "One Cr has 4 P at 2.41 Å, and lies on a site of Ga, which in the perfect crystal has 4 neighbours at a mean 2.37 Å. The largest moments, in μB, are 3.57 on Cr.", "nearest_atoms_Å": ["Cr 0.00 0.00 0.00", "P -1.33 -1.42 -1.42", "P 1.33 1.42 -1.42", "P 1.33 -1.42 1.42", "P -1.33 1.42 1.42"]}, "Bader_charges_and_volumes_in_HSE06": "Cr +1.04 e and 14.4 Å³", "elastic_dipole_eV": {"HSE06": [-1.7, 3.2, 3.2, 0.0, 0.0, 0.0], "DD-r²SCAN": [-1.9, 3.3, 3.3, 0.0, 0.0, 0.0], "r²SCAN": [-2.6, 2.6, 2.6, 0.0, 0.0, 0.0]}, "relaxation_volume_Å3": {"HSE06": 2.9, "DD-r²SCAN": 2.8, "r²SCAN": 1.6}, "relaxation_volume_with_the_Fermi_level_at_the_conduction_band_Å3": {"HSE06": 6.1, "DD-r²SCAN": 5.6, "r²SCAN": 4.7}, "slopes_of_the_formation_energy": {"meV_per_%_of_biaxial_strain": {"(0 0 1), (0 1 0)": {"HSE06": 13, "DD-r²SCAN": 14, "r²SCAN": 22}, "(1 0 0)": {"HSE06": -79, "DD-r²SCAN": -82, "r²SCAN": -74}}, "meV_per_%_of_strain_under_uniaxial_stress": {"[1 1 0], [1 -1 0], [1 0 -1], [1 0 1]": {"HSE06": 6, "DD-r²SCAN": 7, "r²SCAN": 11}, "[0 1 1], [0 1 -1]": {"HSE06": -39, "DD-r²SCAN": -40, "r²SCAN": -36}}}}], "levels": [{"transition": "(+1/0)", "above_the_valence_band_eV": {"HSE06": 0.28, "DD-r²SCAN": 0.39, "r²SCAN": 0.35}, "growth_of_its_distance_from_the_valence_band_meV_per_GPa": {"HSE06": 2, "DD-r²SCAN": 3, "r²SCAN": 2}, "growth_of_its_distance_from_the_conduction_band_meV_per_GPa": {"HSE06": -22, "DD-r²SCAN": -21, "r²SCAN": -21}}, {"transition": "(0/-1)", "above_the_valence_band_eV": {"HSE06": 0.94, "DD-r²SCAN": 1.08, "r²SCAN": 0.94}, "growth_of_its_distance_from_the_valence_band_meV_per_GPa": {"HSE06": 14, "DD-r²SCAN": 13, "r²SCAN": 10}, "growth_of_its_distance_from_the_conduction_band_meV_per_GPa": {"HSE06": -34, "DD-r²SCAN": -31, "r²SCAN": -29}}], "agreement_of_the_methods": "Each of the defect's volumes and slopes has 3 methods. Of the 16 that aren't close to zero, they differ on the sign of 1 (the volume of the charge 0), and their range is a median 21% of the largest size. They agree on the order of the charges' volumes.", "series_in_HSE06": {"hydrostatic_pressure": {"volume_change_%": [-1.5, 0.0, 1.5], "pressure_GPa": [1.36, 0.0, -1.27], "band_gap_eV": [2.246, 2.271, 2.295], "charge_+1": {"change_in_formation_energy_meV": [1, 0, -2], "the_same_at_the_conduction_band_meV": [-24, 0, 22], "mean_distance_from_Cr_to_its_4_nearest_P_Å": [2.324, 2.335, 2.347]}, "charge_0": {"change_in_formation_energy_meV": [4, 0, -6], "mean_distance_from_Cr_to_its_4_nearest_P_Å": [2.358, 2.371, 2.384]}, "charge_-1": {"change_in_formation_energy_meV": [24, 0, -25], "mean_distance_from_Cr_to_its_4_nearest_P_Å": [2.394, 2.408, 2.422]}, "(+1/0)_above_the_valence_band_eV": [0.281, 0.277, 0.274], "(0/-1)_above_the_valence_band_eV": [0.957, 0.937, 0.917]}, "biaxial_strain_on_(0 0 1)_unless_another_is_named": {"strain_%": [-2.0, -1.0, 0.0, 1.0, 2.0], "stress_GPa": [-3.21, -1.55, 0.0, 1.46, 2.82], "volume_change_per_unit_strain": 1.14, "band_gap_eV": [2.046, 2.16, 2.271, 2.114, 1.959], "rise_of_the_valence_top_beyond_its_mean_slope_meV": [81, 38, 0, 71, 139], "what_spin–orbit_coupling_would_add_to_that_rise_meV": [0, 0, 0, -18, -24], "charge_+1": {"change_in_formation_energy_meV": [67, 36, 0, 66, 121], "the_same_at_the_conduction_band_meV": [-158, -75, 0, -91, -191], "mean_distance_from_Cr_to_its_4_nearest_P_Å": [2.316, 2.326, 2.335, 2.346, 2.356]}, "charge_0": {"plane": ["(0 1 0)", "(0 1 0)", null, "(0 0 1)", "(0 0 1)"], "change_in_formation_energy_meV": [-108, -38, 0, -44, -90], "mean_distance_from_Cr_to_its_4_nearest_P_Å": [2.351, 2.361, 2.371, 2.381, 2.39]}, "charge_-1": {"plane": ["(0 0 1)", "(0 0 1)", null, "(1 0 0)", "(1 0 0)"], "change_in_formation_energy_meV": [-122, -54, 0, -153, -304], "mean_distance_from_Cr_to_its_4_nearest_P_Å": [2.385, 2.397, 2.408, 2.417, 2.427]}, "(+1/0)_above_the_valence_band_eV": [0.102, 0.204, 0.277, 0.168, 0.067], "(0/-1)_above_the_valence_band_eV": [0.924, 0.92, 0.937, 0.828, 0.723]}, "uniaxial_stress_along_[1 1 0]_unless_another_is_named": {"strain_%": [-1.0, 0.0, 1.0], "stress_GPa": [-1.5, 0.0, 1.44], "volume_change_per_unit_strain": 0.56, "band_gap_eV": [2.175, 2.271, 2.183], "rise_of_the_valence_top_beyond_its_mean_slope_meV": [60, 0, 34], "what_spin–orbit_coupling_would_add_to_that_rise_meV": [-17, 0, -6], "charge_+1": {"change_in_formation_energy_meV": [59, 0, 31], "the_same_at_the_conduction_band_meV": [-37, 0, -57], "mean_distance_from_Cr_to_its_4_nearest_P_Å": [2.331, 2.335, 2.34]}, "charge_0": {"direction": ["[1 -1 0]", null, "[1 1 0]"], "change_in_formation_energy_meV": [-17, 0, -56], "mean_distance_from_Cr_to_its_4_nearest_P_Å": [2.366, 2.371, 2.375]}, "charge_-1": {"direction": ["[1 1 0]", null, "[0 1 1]"], "change_in_formation_energy_meV": [-74, 0, -75], "mean_distance_from_Cr_to_its_4_nearest_P_Å": [2.402, 2.408, 2.413]}, "(+1/0)_above_the_valence_band_eV": [0.202, 0.277, 0.19], "(0/-1)_above_the_valence_band_eV": [0.88, 0.937, 0.919]}}, "run_times": ["HSE06 relaxation and search for lower states of the perfect supercell, in the DFT code (256 atoms): 56 s on one H200.", "HSE06 relaxation and search for lower states, in the DFT code, 3 runs (256 atoms): 74 to 130 s each on one H100.", "HSE06 relaxations and searches for lower states under strain of the perfect supercell, in the DFT code, 6 runs (256 atoms): 94 to 179 s each on one H200.", "HSE06 relaxations and searches for lower states under strain of the perfect supercell, in the DFT code (256 atoms): 179 s on one H100.", "HSE06 relaxations and searches for lower states under strain, in the DFT code, 3 runs (256 atoms): 475 to 678 s each on one H100.", "DD-r²SCAN relaxation and search for lower states of the perfect supercell, in the DFT code (256 atoms): 99 s on one H200.", "DD-r²SCAN relaxation and search for lower states, in the DFT code, 3 runs (256 atoms): 138 to 167 s each on one H100.", "r²SCAN relaxation and search for lower states of the perfect supercell, in the DFT code (256 atoms): 223 s on 32 vCPUs (AMD EPYC).", "r²SCAN relaxation and search for lower states, in the DFT code, 3 runs (256 atoms): 622 to 943 s each on 32 vCPUs (AMD EPYC 9755)."]}